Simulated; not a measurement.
{"formula": "Ca3Lu4O9", "space_group": "R3", "property": "band gap", "method": {"name": "HSE06, without phonons or spin–orbit coupling, but for the values that name the coupling", "program": "dft"}, "notes": ["The change that spin–orbit coupling makes to the gap is from HSE06 made self-consistent with it."], "structure": {"cell": {"a": 5.705, "c": 24.493}, "sites": [["Ca", "3a", 0, 0, 0], ["Ca", "3a", 0, 0, 0.1749], ["Ca", "3a", 0, 0, 0.5614], ["Lu", "3a", 0, 0, 0.3054], ["Lu", "3a", 0, 0, 0.4308], ["Lu", "3a", 0, 0, 0.7431], ["Lu", "3a", 0, 0, 0.8702], ["O", "9b", 0.0246, 0.7167, 0.3701], ["O", "9b", 0.0585, 0.3444, 0.4793], ["O", "9b", 0.0575, 0.7159, 0.919]], "relaxed_in": "r²SCAN", "starting_structure": "a guess, made by putting other elements into another crystal's structure, and relaxing or resizing it with learned potentials"}, "values": {"band_gap_eV": 5.38, "gap_type": "direct", "valence_top_at": "Γ", "conduction_bottom_at": "Γ", "least_direct_gap_eV": 5.38, "band_gap_with_spin_orbit_eV": 5.34, "least_direct_gap_with_spin_orbit_eV": 5.34}, "ground_state": {"method": "r²SCAN", "program": "dft", "energy_above_hull_meV_per_atom": 96, "band_gap_eV": 4.15, "magnetic_order": "none"}, "notes_on_the_results": {"on_the_method": {"known_error": "In our tests on crystals other than halides to which it gave 4 to 6 eV, HSE06 missed 14 measured band gaps by 0.4 eV on average, nearly always too narrow, and 28 edges of absorption by as much, either way."}}, "run_times": {"this_property": ["HSE06 single point with band energies (16 atoms, 25 k-points, bands at 3 k-points): 31 s on 16 vCPUs (AMD EPYC).", "r²SCAN+SOC single point with band energies (16 atoms, 32 k-points, with a search for the band edges over many further k-points): 17 s on 16 vCPUs (AMD EPYC).", "HSE06+SOC single point (16 atoms, 25 k-points): 97 s on 16 vCPUs (AMD EPYC).", "Together these used 39 vCPU-minutes."]}}